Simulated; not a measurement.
{"formula": "Y3RuO7", "space_group": "Amm2", "property": "phonon spectrum", "method": {"name": "harmonic phonons by finite displacements in r²SCAN", "program": "The DFT code for the forces and phonopy 4.13 for the interpolation, with our own scripts for the force constants and sums", "known_error": "In our tests of r²SCAN on magnetic insulators, mostly with a U, the highest optical frequency at Γ, without any longitudinal shift, was typically 1% from the measured one and at worst 35% (17 crystals), and the entropy, which lacks the spins' part, up to 22% too low (4)."}, "notes": ["The force constants are from frozen waves at 6 distinct wavevectors, on a superlattice that is at least 12 Å across.", "The LO–TO splitting is from Born charges and ε∞ found by perturbation theory with PBEsol+U, on the crystal as relaxed in PBEsol+U, with a U of 3.5 eV on Ru, so the longitudinal modes and the highest frequency are less sure than the rest.", "The sums over the modes are given whether or not the crystal survives to each temperature, and leave out anharmonicity, thermal expansion and the spins' part.", "An instability between the calculated wavevectors could be missed, as could a weak one to a uniform strain.", "The Debye temperature is that of a Debye spectrum with the same mean frequency, and can lie far from the usual one, which rests on the sound waves.", "The dispersion's lines are in the reciprocal axes of the conventional cell, and run from Γ up to the wave that doubles the primitive cell. A point with * is interpolated, which is least sure for the lowest branches, and can make a real mode imaginary. At ζ = 0 the longitudinal modes have their shift for that direction.", "Wavevectors q are in the reciprocal axes of the conventional cell. After ≡ comes the shortest equivalent one.", "The remaining notes are on the crystal's structure and ground state.", "r²SCAN can choose the wrong magnetic order, or give one to a crystal that really has none."], "caution": "The crystal's structure or ground state is in some doubt; see the notes after the results.", "structure": {"cell": {"a": 7.319, "b": 10.437, "c": 7.344}, "sites": [["Y", "4c", 0.2477, 0, 0], ["Y", "4d", 0, 0.2228, 0.3244], ["Y", "4e", 0.5, 0.2297, 0.7377], ["Ru", "4c", 0.2514, 0, 0.5339], ["O", "2a", 0, 0, 0.4536], ["O", "2b", 0.5, 0, 0.6233], ["O", "4d", 0, 0.1344, 0.0525], ["O", "4e", 0.5, 0.1326, 0.0079], ["O", "8f", 0.2139, 0.1274, 0.7287], ["O", "8f", 0.289, 0.1305, 0.3552]], "relaxed_in": "r²SCAN", "starting_structure": "a guess, made by putting other elements into another crystal's structure, and relaxing or resizing it with learned potentials"}, "values": {"has_imaginary_modes": false, "highest_frequency_cm-1": 816, "optical_frequencies_at_gamma_cm-1": [86, 90, 91, 106, 114, 123, 130, 138, 155, 163, 164, 167, 169, 178, 178, 199, 214, 214, 224, 229, 234, 234, 257, 258, 263, 280, 285, 312, 312, 322, 326, 327, 346, 352, 359, 371, 373, 374, 376, 385, 390, 395, 397, 406, 426, 430, 452, 463, 483, 484, 500, 505, 518, 519, 546, 590, 593, 613, 644, 652, 666, 717, 816], "frequencies_at_zone_boundary_cm-1": {"q = (0, 0, 1) ≡ (0, 1, 0)": [30, 81, 97, 107, 116, 117, 119, 125, 125, 127, 140, 143, 148, 149, 159, 177, 178, 180, 182, 190, 199, 220, 220, 226, 252, 263, 274, 285, 287, 297, 302, 310, 311, 318, 319, 349, 349, 365, 372, 372, 376, 379, 392, 396, 406, 409, 418, 419, 433, 457, 462, 481, 486, 509, 542, 556, 563, 575, 582, 621, 621, 661, 681, 721, 729, 814], "q = (0, 1/2, 1/2)": [38, 54, 79, 80, 90, 96, 99, 120, 144, 144, 145, 151, 155, 165, 165, 174, 181, 190, 193, 200, 211, 219, 224, 235, 249, 258, 273, 275, 294, 300, 307, 310, 320, 324, 328, 335, 345, 364, 369, 373, 376, 383, 387, 390, 398, 411, 418, 429, 436, 453, 462, 469, 493, 502, 524, 538, 557, 566, 601, 615, 635, 655, 658, 702, 735, 815], "q = (1/2, 1/2, 1/2)": [39, 46, 81, 85, 108, 120, 121, 124, 135, 135, 149, 150, 157, 164, 175, 179, 190, 204, 205, 206, 223, 225, 225, 228, 238, 240, 266, 268, 277, 296, 305, 310, 320, 322, 324, 334, 347, 347, 372, 377, 382, 386, 393, 400, 407, 408, 424, 426, 432, 436, 475, 480, 485, 496, 520, 539, 542, 576, 593, 601, 654, 665, 678, 682, 788, 797], "q = (1/2, 0, 0)": [70, 72, 77, 94, 101, 101, 102, 111, 135, 141, 150, 154, 162, 162, 172, 176, 178, 180, 198, 203, 205, 214, 228, 229, 234, 242, 266, 268, 276, 298, 307, 311, 332, 332, 333, 356, 361, 364, 369, 374, 378, 383, 386, 396, 403, 409, 414, 422, 448, 450, 465, 481, 482, 503, 518, 531, 533, 563, 570, 585, 643, 652, 668, 680, 796, 800], "q = (1/2, 0, 1) ≡ (1/2, 1, 0)": [73, 82, 88, 90, 107, 118, 121, 128, 128, 130, 140, 141, 155, 163, 168, 178, 178, 178, 193, 194, 219, 227, 228, 230, 249, 251, 254, 260, 280, 294, 304, 312, 316, 320, 323, 336, 362, 365, 366, 366, 373, 389, 401, 408, 412, 414, 419, 422, 436, 441, 453, 478, 500, 514, 522, 547, 550, 567, 606, 618, 664, 667, 670, 687, 787, 798]}, "dispersion_cm-1": {"(ζ, 0, 0)": {"ζ = 0": [0, 0, 0, 86, 90, 91, 106, 114, 123, 130, 138, 155, 163, 164, 167, 169, 178, 178, 199, 214, 214, 224, 229, 233, 234, 257, 258, 263, 280, 312, 312, 322, 326, 327, 338, 346, 352, 361, 371, 374, 376, 385, 388, 395, 397, 406, 426, 430, 448, 452, 465, 483, 484, 500, 505, 519, 546, 563, 590, 593, 613, 647, 666, 717, 737, 816], "ζ = 1/4*": [40, 49, 77, 83, 85, 95, 107, 118, 126, 138, 141, 153, 159, 166, 170, 170, 175, 193, 198, 200, 205, 220, 228, 231, 240, 250, 260, 272, 279, 294, 306, 320, 330, 336, 341, 354, 354, 361, 363, 374, 374, 382, 388, 396, 402, 406, 426, 427, 440, 452, 466, 483, 485, 504, 506, 525, 540, 566, 575, 589, 628, 655, 662, 697, 765, 814], "ζ = 1/2": [70, 72, 77, 94, 101, 101, 102, 111, 135, 141, 150, 154, 162, 162, 172, 176, 178, 180, 198, 203, 205, 214, 228, 229, 234, 242, 266, 268, 276, 298, 307, 311, 332, 332, 333, 356, 361, 364, 369, 374, 378, 383, 386, 396, 403, 409, 414, 422, 448, 450, 465, 481, 482, 503, 518, 531, 533, 563, 570, 585, 643, 652, 668, 680, 796, 800]}, "(0, ζ, 0)": {"ζ = 0": [0, 0, 0, 86, 90, 91, 107, 114, 123, 132, 138, 155, 163, 165, 167, 169, 178, 178, 199, 214, 224, 226, 232, 234, 247, 257, 259, 263, 280, 285, 312, 314, 326, 327, 346, 352, 359, 360, 371, 373, 376, 385, 390, 394, 397, 406, 426, 429, 435, 452, 463, 483, 497, 500, 518, 519, 541, 546, 593, 613, 644, 645, 652, 709, 717, 816], "ζ = 1/2*": [55, 65, 77, 83, 97, 99, 115, 119, 124, 138, 142, 152, 155, 158, 163, 167, 171, 183, 187, 199, 201, 221, 235, 243, 245, 253, 265, 271, 288, 292, 309, 316, 322, 323, 341, 351, 355, 362, 364, 368, 375, 381, 390, 393, 395, 412, 421, 426, 439, 453, 465, 472, 493, 504, 529, 548, 549, 555, 587, 609, 640, 657, 664, 715, 724, 815], "ζ = 1": [30, 81, 97, 107, 116, 117, 119, 125, 125, 127, 140, 143, 148, 149, 159, 177, 178, 180, 182, 190, 199, 220, 220, 226, 252, 263, 274, 285, 287, 297, 302, 310, 311, 318, 319, 349, 349, 365, 372, 372, 376, 379, 392, 396, 406, 409, 418, 419, 433, 457, 462, 481, 486, 509, 542, 556, 563, 575, 582, 621, 621, 661, 681, 721, 729, 814]}, "(0, 0, ζ)": {"ζ = 0": [0, 0, 0, 86, 90, 101, 106, 114, 124, 130, 138, 163, 164, 167, 169, 173, 178, 199, 214, 214, 218, 224, 229, 233, 234, 257, 258, 266, 281, 285, 312, 317, 322, 326, 327, 346, 352, 359, 371, 373, 374, 376, 385, 390, 395, 403, 419, 430, 451, 463, 483, 484, 500, 505, 518, 519, 523, 554, 590, 613, 644, 652, 666, 674, 728, 816], "ζ = 1/2*": [33, 50, 63, 77, 84, 103, 118, 129, 133, 140, 141, 154, 155, 165, 165, 169, 180, 193, 198, 204, 218, 221, 223, 240, 246, 255, 265, 277, 293, 294, 295, 315, 318, 328, 337, 339, 343, 360, 372, 372, 380, 380, 381, 391, 401, 413, 417, 422, 439, 454, 466, 467, 493, 494, 528, 545, 565, 566, 587, 616, 632, 659, 674, 694, 729, 815], "ζ = 1": [30, 81, 97, 107, 116, 117, 119, 125, 125, 127, 140, 143, 148, 149, 159, 177, 178, 180, 182, 190, 199, 220, 220, 226, 252, 263, 274, 285, 287, 297, 302, 310, 311, 318, 319, 349, 349, 365, 372, 372, 376, 379, 392, 396, 406, 409, 418, 419, 433, 457, 462, 481, 486, 509, 542, 556, 563, 575, 582, 621, 621, 661, 681, 721, 729, 814]}}, "density_of_states": {"bin_width_cm-1": 50, "percent_of_modes": [2, 6, 10, 11, 9, 7, 10, 12, 8, 6, 5, 4, 3, 4, 2, 1, 1]}, "mean_frequency_cm-1": 337, "mean_frequency_by_element_cm-1": {"Y": 177, "Ru": 268, "O": 415}, "debye_temperature_of_the_mean_frequency_K": 646, "widest_gap_cm-1": 0, "zero_point_energy_meV_per_atom": 62.6, "vibrational_free_energy_meV_per_atom": {"50 K": 62, "100 K": 61, "200 K": 51, "298 K": 34, "600 K": -56, "1000 K": -230}, "vibrational_entropy_J_per_K_mol_atoms": {"50 K": 1.4, "100 K": 5.0, "200 K": 13.3, "298 K": 20.4, "600 K": 35.6, "1000 K": 47.8}, "isochoric_heat_capacity_J_per_K_mol_atoms": {"50 K": 2.9, "100 K": 8.1, "200 K": 15.8, "298 K": 19.6, "600 K": 23.3, "1000 K": 24.3}, "isochoric_specific_heat_at_298_K_J_per_g_K": 0.449, "mean_on_site_force_constant_N_per_m": {"Y": 205, "Ru": 571, "O": 189}, "rms_displacement_along_one_axis_at_298_K_Å": {"Y": 0.076, "Ru": 0.059, "O": 0.095}, "rms_displacement_along_one_axis_at_0_K_Å": {"Y": 0.037, "Ru": 0.03, "O": 0.058}, "rms_displacement_by_axis_at_298_K_Å": {"Y": {"a": 0.066, "b": 0.07, "c": 0.091}, "Ru": {"a": 0.05, "b": 0.053, "c": 0.071}, "O": {"a": 0.076, "b": 0.093, "c": 0.112}}}, "ground_state": {"method": "r²SCAN", "program": "dft", "energy_above_hull_meV_per_atom": 0, "magnetic_order": "antiferromagnetic"}, "notes_on_the_results": {"notes": ["The optical frequencies at Γ are without the shift of the longitudinal modes, which takes none above the highest.", "The zone's boundary is listed only where a wave doubles the cell. The softest mode there has 71% of its kinetic energy on O and 29% on Y. O moves furthest.", "The spectrum has no gap wider than 6 cm⁻¹.", "The forces are those of its calculated antiferromagnetic order at 0 K.", "The remaining notes are on the crystal's structure and ground state.", "The crystal's relaxation began in space group Cmcm with 22 atoms in the primitive cell, and didn't keep that symmetry.", "The pattern of the opposed spins is in doubt, since the order that was lowest in rougher runs seems to lack a change of structure by which the ground state gained.", "Without a U, the gap in r²SCAN of a compound with moments on an open d shell can be several times too narrow.", "The ground state leaves out spin–orbit coupling, which is strong on Ru, and can change or remove the moments, and with them the order and any gap."]}, "run_times": {"this_property": ["r²SCAN single point, 168 runs (spin-polarised): from 28 s (22 atoms, 128 k-points) to 4.0 min (44 atoms, 64 k-points) on 16 vCPUs, summing to 4.7 h.", "PBEsol+U single point, 3 runs (spin-polarised): from 29 s (22 atoms, 144 k-points) to 90 s (44 atoms, 81 k-points) on 16 vCPUs (AMD EPYC), summing to 2.5 min.", "PBEsol+U relaxation (44 atoms, 24 k-points, spin-polarised, 6 steps): 86 s on 16 vCPUs (AMD EPYC).", "PBEsol+U single point with band energies, 2 runs (22 atoms, 144 k-points, spin-polarised): 35 s (bands at 57 k-points) and 39 s (bands at 76 k-points) on 16 vCPUs (AMD EPYC).", "PBEsol+U DFPT permittivity and Born charges with their ground state (22 atoms, 72 k-points, 288-point k-mesh for the field's response in a reduced basis, spin-polarised): 5.8 min on 16 vCPUs (AMD EPYC).", "phonopy, phonon spectrum and thermal properties from given force constants (22 atoms): 5 s on 4 vCPUs (AMD EPYC).", "phonopy, phonon density of states from given force constants (22 atoms): 3 s on 4 vCPUs (AMD EPYC).", "phonopy, phonon dispersion from given force constants (22 atoms): 2 s on 4 vCPUs (AMD EPYC).", "Together these used 78 vCPU-hours."]}}